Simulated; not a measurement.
{"formula": "GaCr5S8", "space_group": "Cm", "property": "Bader charges", "method": {"name": "r²SCAN, with Bader's analysis of the density", "program": "our DFT code", "known_error": "In our tests on over 100 crystals, our DFT code's and VASP's mean charges of an element differed by 0.01 e in the median, and by about 0.3 e at most, in perchlorates, where our DFT code's match a calculation with all the electrons."}, "notes": ["Sites are numbered by element in the order of the structure's list, and are given only where an element's atoms differ by 0.05 e or more.", "A Bader charge is not an oxidation state: in a salt it's usually smaller, and in an alloy it also counts how the atoms share the space.", "Our own script averages the atoms' charges, and gives any maximum of the density on a bond between two like atoms of a non-metal or metalloid to those atoms.", "The remaining notes are on the crystal's structure and ground state.", "r²SCAN can choose the wrong magnetic order, or give one to a crystal that really has none."], "caution": "The crystal's structure or ground state is in some doubt; see the notes after the results.", "structure": {"cell": {"a": 17.954, "b": 3.462, "c": 8.618, "beta": 104.85}, "sites": [["Ga", "2a", 0, 0, 0], ["Cr", "2a", 0.115, 0, 0.4338], ["Cr", "2a", 0.1575, 0, 0.7844], ["Cr", "2a", 0.4505, 0, 0.4524], ["Cr", "2a", 0.7489, 0, 0.1205], ["Cr", "2a", 0.8, 0, 0.4783], ["S", "2a", 0.0287, 0, 0.6006], ["S", "2a", 0.2178, 0, 0.3006], ["S", "2a", 0.2798, 0, -0.0369], ["S", "2a", 0.3701, 0, 0.6326], ["S", "2a", 0.5406, 0, 0.2807], ["S", "2a", 0.6233, 0, 0.9429], ["S", "2a", 0.6938, 0, 0.6114], ["S", "2a", 0.8784, 0, 0.2949]], "relaxed_in": "r²SCAN", "starting_structure": "a guess, made by putting other elements into another crystal's structure, and relaxing or resizing it with learned potentials"}, "values": {"mean_charges_e": {"Ga": 0.7, "Cr": 1.39, "S": -0.96}, "charges_of_unlike_sites_e": {"S1": -0.96, "S2": -1.07, "S3": -0.83, "S4": -0.88, "S5": -0.96, "S6": -0.94, "S7": -1.03, "S8": -0.97}, "mean_basin_volumes_Å3": {"Ga": 25.3, "Cr": 9.5, "S": 23.3}}, "ground_state": {"method": "r²SCAN", "program": "our DFT code", "energy_above_hull_meV_per_atom": 63, "magnetic_order": "antiferromagnetic"}, "notes_on_the_results": {"notes": ["The remaining notes are on the crystal's structure and ground state.", "The crystal's relaxation moved far from the starting structure.", "The crystal lies 63 meV per atom above another structure of this formula, one built by analogy with a form of CuGaCr₄S₈, in space group F-43m.", "Against the structure on which the magnetic orders were first compared, the lowest one's relaxation strains the crystal by up to 1.2% and shifts atoms by up to 0.10 Å.", "Without a U, the gap in r²SCAN of a compound with moments on an open d shell can be several times too narrow."]}, "run_times": {"this_property": ["Our DFT code, r²SCAN single point with Bader charges (28 atoms, 96 k-points, spin-polarised): 2.0 min on 16 vCPUs (AMD EPYC)."]}}